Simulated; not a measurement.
{"series": "Defects on a site of O in wurtzite ZnO, at the charge 0", "what_changes": "the guest", "about": "These values are gathered from the members' own records, and the series may have further members that aren't given here. A pair of members is compared in the methods that have both. The methods disagree on it if two put it in opposite orders, each by more than any stated margin, and it's otherwise too close to tell if one is within that margin. Signs are counted likewise. A percentage is null where the mean size is within the margin. Agreement between methods doesn't show that they're right.", "quantities": [{"quantity": "the relaxation volume, in Å³", "methods_and_checks": ["Plane-wave PAW DFT, from supercells' stresses, with each method on its own lattice. Against measurements, and as a share of their mean size, HSE06 missed the volumes of 12 dopants in Si, Ge, GaAs and diamond by 20% on average, the pressure shifts of 16 levels in Si, Ge, GaAs and InP by 19%, and the traceless dipoles of 6 defects in Si and diamond by 26%, with every clear sign right. Most of those levels' shifts are largely the band's own. No other host was checked, and so no oxide or nitride."], "members": [{"member": "As on a site of O", "HSE06": 16.6, "DD-r²SCAN": 16.1, "r²SCAN": 15.7}, {"member": "C on a site of O", "HSE06": 3.2, "DD-r²SCAN": 3.3, "r²SCAN": 2.3}, {"member": "N on a site of O", "HSE06": 1.2, "DD-r²SCAN": 1.2, "r²SCAN": 0.2}, {"member": "P on a site of O", "HSE06": 13.8, "DD-r²SCAN": 13.5, "r²SCAN": 13.0}, {"member": "S on a site of O", "HSE06": 12.3, "DD-r²SCAN": 12.0, "r²SCAN": 11.8}, {"member": "Se on a site of O", "HSE06": 15.9, "DD-r²SCAN": 15.5, "r²SCAN": 15.4, "HSEsol": 15.2}, {"member": "Te on a site of O", "HSE06": 21.6, "DD-r²SCAN": 21.1, "r²SCAN": 21.1}, {"member": "a vacancy of O", "HSE06": -7.8, "DD-r²SCAN": -8.4, "r²SCAN": -9.9}], "agreement": {"margin": 0.7, "all methods": {"on_each_member's_sign": {"agree": 7, "disagree": 0, "too_close_to_tell": 1}, "on_each_pair's_order": {"agree": 27, "disagree": 0, "too_close_to_tell": 1}}, "DD-r²SCAN against HSE06": {"on_each_member's_sign": {"agree": 8, "disagree": 0}, "on_each_pair's_order": {"agree": 27, "disagree": 0, "too_close_to_tell": 1}, "mean_difference": -0.313, "mean_absolute_difference_as_percent_of_the_mean_size": 2.9, "mean_absolute_difference_in_changes_between_members_as_percent_of_their_mean_size": 2.5}, "r²SCAN against HSE06": {"on_each_member's_sign": {"agree": 7, "disagree": 0, "too_close_to_tell": 1}, "on_each_pair's_order": {"agree": 27, "disagree": 0, "too_close_to_tell": 1}, "mean_difference": -0.9, "mean_absolute_difference_as_percent_of_the_mean_size": 7.8, "mean_absolute_difference_in_changes_between_members_as_percent_of_their_mean_size": 4.7}}}]}